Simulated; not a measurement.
{"formula": "Cm2S3", "space_group": "Pnma", "property": "Bader charges", "method": {"name": "r²SCAN, with Bader's analysis of the density", "program": "our DFT code", "known_error": "In our tests on over 100 crystals, our DFT code's and VASP's mean charges of an element differed by 0.01 e in the median, and by about 0.3 e at most, in perchlorates, where our DFT code's match a calculation with all the electrons."}, "notes": ["A Bader charge is not an oxidation state: in a salt it's usually smaller, and in an alloy it also counts how the atoms share the space.", "Our own script averages the atoms' charges, and gives any maximum of the density on a bond between two like atoms of a non-metal or metalloid to those atoms.", "The values leave out spin–orbit coupling.", "The remaining notes are on the crystal's structure and ground state.", "Nearly all the compounds of Cm from which the hull is built are copies of like elements' compounds, so a missing competing phase is likelier than usual.", "With spin–orbit coupling a gap in r²SCAN is usually too narrow, so it needn't be nearer the real one than the gap without.", "r²SCAN can choose the wrong magnetic order, or give one to a crystal that really has none."], "values": {"mean_charges_e": {"Cm": 1.85, "S": -1.23}, "mean_basin_volumes_Å3": {"Cm": 19.1, "S": 25.5}}, "structure": {"cell": {"a": 10.853, "b": 3.968, "c": 10.662}, "sites": [["Cm", "4c", 0.0094, 0.25, 0.186], ["Cm", "4c", 0.1912, 0.25, 0.5055], ["S", "4c", 0.1196, 0.25, 0.9442], ["S", "4c", 0.2726, 0.25, 0.197], ["S", "4c", 0.4536, 0.25, 0.873]], "relaxed_in": "r²SCAN", "starting_structure": "a guess, made by putting other elements into another crystal's structure, with its cell estimated from like compounds, by learned potentials and a fit to DFT's volumes"}, "ground_state": {"method": "r²SCAN", "program": "our DFT code", "energy_above_hull_meV_per_atom": 0, "magnetic_order": "antiferromagnetic"}, "notes_on_the_results": {"notes": ["The remaining notes are on the crystal's structure and ground state.", "At its size, the gap in r²SCAN is typically 20 to 40% too narrow, by our tests, and can be under half the real one."]}, "run_times": {"this_property": ["Our DFT code, r²SCAN single point with Bader charges (20 atoms, 90 k-points, spin-polarised): 1.9 min on 16 vCPUs (Intel Xeon)."]}}